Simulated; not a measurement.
{"reaction": "Mo(CO)5 + H2 → MoH2(CO)5", "what": "Oxidative addition in the gas: the metal inserts into the H–H bond of H2.", "about": "One reaction of two uncharged molecules in the gas. The first is a precursor for atomic layer or chemical vapour deposition, a fragment of one or the product of its earlier exchanges, and the other a co-reactant, etchant, by-product or radical that it may meet. Such reactions run where doses overlap, and are only analogues of those on a surface. The reaction was listed by rule, so the same pair may react faster in another way, and its molecules may never have been made. Each is taken as a monomer, though some, such as BH3 and many of Al's, dimerise. Formulas show which atoms are joined, and no multiple bonds.", "method": {"program": "PySCF 2.15.1, in Gaussian basis sets with density fitting. Elements beyond Kr have scalar-relativistic core potentials, and lighter ones no relativity.", "search": "The learned potential OrbMol-v2 searched each molecule's shapes, conformers and spins. It sought the path from random guesses with the bonds half made, and by drawing the free molecules together, and followed each saddle down on both sides. Isomers of one complex are taken to interconvert freely.", "structures": "The lowest few forms of each molecule and the lowest path's saddles were relaxed in ωB97X-D3(BJ), in def2-TZVP with def2-SVP on C and H. So were that path's intermediates, and the reactants' complex and the deepest one where the potential binds them by over 34 kJ/mol, in one whole spin. That functional also gave the harmonic vibrations (by finite differences), the dipoles, the Mayer bond orders and the Hirshfeld charges, whose free atoms are spherical, spin-restricted Hartree–Fock ones."}, "no_result": "No minimum was found in which MoH2(CO)5 stays as it's written. In ωB97X-D3(BJ) the lowest of its 2 starts relaxed to a form in which a new H–H bond has formed. So no path was sought.", "run_times": ["search over shapes, conformers and spins, with the learned potential OrbMol-v2, 3 runs (2 to 13 atoms): 12 to 72 s each on 4 vCPUs (AMD EPYC, Intel Xeon).", "ωB97X-D3(BJ) relaxations and vibrations, and single points in four functionals, in PySCF, 2 runs (11 to 13 atoms): 1,636 to 2,321 s each on 8 vCPUs (AMD EPYC).", "ωB97X-D3(BJ) relaxations and vibrations, and single points in four functionals, in PySCF (2 atoms): 8 s on 4 vCPUs (AMD EPYC)."]}